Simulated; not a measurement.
{"reaction": "Rh(C2H4)2(acac) + H2S → RhH(C2H4)2(acac)(SH)", "what": "Oxidative addition in the gas: the metal inserts into the S–H bond of H2S.", "abbreviations": {"acac": "acetylacetonate, C5H7O2"}, "about": "One reaction of two uncharged molecules in the gas. The first is a precursor for atomic layer or chemical vapour deposition, a fragment of one or the product of its earlier exchanges, and the other a co-reactant, etchant, by-product or radical that it may meet. Such reactions run where doses overlap, and are only analogues of those on a surface. The reaction was listed by rule, so the same pair may react faster in another way, and its molecules may never have been made. Each is taken as a monomer, though some, such as BH3 and many of Al's, dimerise. Formulas show which atoms are joined, and no multiple bonds.", "method": {"program": "PySCF 2.15.1, in Gaussian basis sets with density fitting. Elements beyond Kr have scalar-relativistic core potentials, and lighter ones no relativity.", "search": "The learned potential OrbMol-v2 searched each molecule's shapes, conformers and spins. It sought the path from random guesses with the bonds half made, and by drawing the free molecules together, and followed each saddle down on both sides. Isomers of one complex are taken to interconvert freely.", "structures": "The lowest few forms of each molecule and the lowest path's saddles were relaxed in ωB97X-D3(BJ), in def2-TZVP with def2-SVP on C and H. So were that path's intermediates, and the reactants' complex and the deepest one where the potential binds them by over 34 kJ/mol, in one whole spin. That functional also gave the harmonic vibrations (by finite differences), the dipoles, the Mayer bond orders and the Hirshfeld charges, whose free atoms are spherical, spin-restricted Hartree–Fock ones.", "energies": "Single points on those structures in def2-TZVPD, with no counterpoise correction. ωB97M-V is the main method, and each molecule has the spin that is lowest in it. Open shells are unrestricted, and so is a singlet saddle, pair's complex or molecule with a partly filled d shell, where ωB97X-D3(BJ) finds that lower. Those states were tested for stability only in that functional, from which the others start. The d⁰ molecules of Cr, Ru and Os were tested too, unless a doubt says otherwise, but are taken as open shells only where all four functionals prefer that by 8 kJ/mol or more, since exact exchange favours it. Other singlet molecules are restricted and untested. r²SCAN has no exact exchange, and usually puts barriers too low. Spin–orbit coupling is left out, but for the levels of free O, OH and halogen atoms, which are from separate first-order PBE0 runs in our DFT code.", "thermal_terms": "Ideal gases at 1 bar, of rigid rotors with unscaled harmonic vibrations, each in one conformer. The entropy of modes under about 100 cm⁻¹ is damped by Grimme's formula. All the methods share these terms.", "rates": "Transition-state theory from the free reactants over each saddle, with Eckart's tunnelling. That is in series with their meeting, as hard spheres 5 Å across, and with the products' parting, by detailed balance with such a meeting (or for a single product, with its falling apart at kT/h). They're forward rates, in the limit of high pressure, with any complex in a steady state. An error of 10 kJ/mol changes one eightfold at 300 °C. The shared entropies' error can be tenfold too, and isn't in the spread."}, "known_errors": ["Against measurements on small molecules, ωB97M-V missed three of our five marks. Its reaction enthalpies are off by 7 kJ/mol on average (8%) in 27 cases with no transition metal, which passed, and by 20 (24%) in 14 with one, which missed. Its 16 rates of abstraction are off threefold on average, which passed. Its 12 other rates are off twentyfold, and their changes between like cases by 106%, which missed. The worst are its only two of transition metals: Ti(NMe2)4 with NH3 is ten million times too slow, for no known reason, and Fe(CO)4 with H2, which changes spin, 20,000 times too fast. Its 20 activation energies are off by 7 kJ/mol (42%), which missed. In that order CCSD(T), which lacks that Ti case, is off by 6%, 16%, elevenfold, eightfold and 21%. Four more cases have no calculated rate. Nearly all the rates are of silanes and germanes, and none is of Mo, W, Ru, Rh or Ir, nor of an exchange between centres, a silylation, an addition to an oxo or a transfer of O.", "In 47 random cases with a rate, most of them small, a separate search from other random starts gave one over ten times higher in 1 (2%), by 300,000 times, and over ten times lower in 2.", "DFT refines only the potential's lowest saddle for a stage, unless that fails. "], "molecules": {"Rh(C2H4)2(acac)": {"spin": "singlet", "charges_e": ["Rh +0.36"], "dipole_D": 1.29, "symmetry_number": 2}, "H2S": {"spin": "singlet", "reacting_bonds": ["S–H 1.34 Å, order 0.99"], "charges_e": ["S -0.13"], "dipole_D": 1.16, "symmetry_number": 2}, "RhH(C2H4)2(acac)(SH)": {"spin": "singlet", "reacting_bonds": ["Rh–S 2.30 Å, order 1.03", "Rh–H 1.54 Å, order 0.75"], "charges_e": ["Rh +0.40"], "dipole_D": 4.2, "symmetry_number": 1}}, "the_parted_bond_in_the_product": "S–H 2.70 Å, order 0.00", "reaction_enthalpy_at_298_K_kJ_mol": {"ωB97M-V": 11.6, "PW6B95-D3(BJ)": 21.0, "PBE0-D3(BJ)": 15.3, "r²SCAN-D4": 5.2, "range": "15.8 kJ/mol, 119% of their mean size", "signs": "agree"}, "of_which_zero_point_kJ_mol": 7.0, "reaction_entropy_at_298_K_J_mol_K": -146.5, "ωB97M-V_reaction_free_energy_at_1_bar_kJ_mol": {"100 °C": 66.4, "200 °C": 81.0, "300 °C": 95.4, "400 °C": 109.6}, "paths": [{"whole_spin": "singlet", "tries": 200, "path": "The lowest found. A lower one may exist.", "stages": [{"saddle_between": "the reactants' complex and the product, by descents on the potential, whose saddle is like this one", "imaginary_mode_cm-1": "734i", "enthalpy_over_the_free_reactants_at_298_K_kJ_mol": {"ωB97M-V": 65.1, "PW6B95-D3(BJ)": 68.3, "PBE0-D3(BJ)": 54.6, "r²SCAN-D4": 38.3, "range": "30.0 kJ/mol, 53% of their mean size", "signs": "agree"}, "of_which_zero_point_kJ_mol": 0.4, "entropy_at_298_K_J_mol_K": -140.2, "parting": ["S–H 1.74 Å, order 0.35"], "forming": ["Rh–S 2.33 Å, order 0.82", "Rh–H 1.58 Å, order 0.53"], "charge_on_the_first_reactants_atoms_e": 0.09, "structure_Å": "Rh 0.00 0.00 0.00; C -0.03 -0.99 -1.91; H 0.76 -1.75 -1.84; H -1.03 -1.36 -2.12; C 0.30 0.35 -2.13; H -0.44 1.03 -2.56; H 1.35 0.66 -2.23; C 0.19 0.80 2.01; H 0.98 0.20 2.46; H -0.78 0.79 2.51; C 0.50 1.83 1.12; H -0.21 2.65 0.95; H 1.54 2.03 0.84; C 0.20 -4.06 1.86; H 1.05 -4.71 2.12; H -0.39 -3.84 2.77; H -0.47 -4.59 1.17; C 0.63 -2.75 1.23; O -0.30 -1.96 0.92; C 2.02 -2.52 1.05; H 2.70 -3.30 1.37; C 2.61 -1.38 0.49; C 4.12 -1.32 0.37; H 4.39 -1.18 -0.69; H 4.61 -2.22 0.76; H 4.48 -0.43 0.92; O 2.02 -0.33 0.04; S -2.28 0.48 0.02; H -0.82 1.27 -0.47; H -2.61 0.28 -1.27"}]}], "rates": {"°C": [100, 200, 300, 400], "log10_rate_constant_cm3_per_molecule_and_s": {"ωB97M-V": [-22.7, -20.6, -19.3, -18.2], "PW6B95-D3(BJ)": [-23.1, -21.0, -19.6, -18.5], "PBE0-D3(BJ)": [-21.2, -19.5, -18.3, -17.4], "r²SCAN-D4": [-19.0, -17.7, -16.8, -16.2], "range": [4.1, 3.3, 2.8, 2.3]}, "ωB97M-V_log10_chance_per_collision": [-13.3, -11.3, -10.0, -9.0], "ωB97M-V_limited_at_300_°C_by": "a saddle", "ωB97M-V_tunnelling_factor_at_the_highest_saddle": [1.4, 1.3, 1.2, 1.1]}, "doubts": ["A single product has to lose its energy in collisions, so at a reactor's low pressure the rate can be far lower, or the product may fall apart in another way."], "run_times": ["search over shapes, conformers and spins, with the learned potential OrbMol-v2, 2 runs (27 to 30 atoms): 146 to 292 s each on 16 vCPUs (AMD EPYC).", "ωB97X-D3(BJ) relaxations and vibrations, and single points in four functionals, in PySCF, 3 runs (27 to 30 atoms): 2,553 to 6,656 s each on 16 vCPUs (AMD EPYC, Intel Xeon).", "search over shapes, conformers and spins, with the learned potential OrbMol-v2 (3 atoms): 6 s on 4 vCPUs (Intel Xeon).", "ωB97X-D3(BJ) relaxations and vibrations, and single points in four functionals, in PySCF (3 atoms): 7 s on 4 vCPUs (Intel Xeon).", "search for a reaction's path, with the learned potential OrbMol-v2, 2 runs (30 atoms): 931 to 2,079 s each on 16 vCPUs (AMD EPYC, Intel Xeon).", "ωB97X-D3(BJ) saddle search and vibrations, and single points in four functionals, in PySCF (30 atoms): 4,062 s on 16 vCPUs (AMD EPYC)."]}